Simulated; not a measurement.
{"series": "Ordered monolayers: R = dodecyl; bare RuAl(110); 3.19 molecules per nm²", "what_changes": "the head", "about": "These values are gathered from the members' own records, and the series may have further members that aren't given here. A pair of members is compared in the methods that have both. The methods disagree on it if two put it in opposite orders, each by more than any stated margin, and it's otherwise too close to tell if one is within that margin. Signs are counted likewise. A percentage is null where the mean size is within the margin. Agreement between methods doesn't show that they're right.", "quantities": [{"quantity": "the energy of the equation, per molecule, in eV", "methods_and_checks": ["Plane-wave PAW DFT in VASP 6.6.1, at 0 K with no vibrations. rev-vdW-DF2 relaxed the structures, and r²SCAN+rVV10, optB88-vdW and BEEF-vdW are single points on those. These calculations missed our marks against measured monolayers, as their changes of work function are off by 69 to 87%, mostly too negative, and their energies are unchecked. A second, harder search of 55 random layers found a packing over 0.1 eV lower for 3 of them, by up to 0.3 eV (16%). It moved their changes of work function, which depend strongly on the packing, by about 0.14 eV (12%) on average, and by up to 1.6 eV."], "members": [{"member": "R–COOH → RCOO* + ½ H₂", "rev-vdW-DF2": -2.2, "r²SCAN+rVV10": -2.25, "optB88-vdW": -2.67, "BEEF-vdW": -1.8}, {"member": "R–C≡CH → RCC* + ½ H₂", "rev-vdW-DF2": -3.08, "r²SCAN+rVV10": -3.3, "optB88-vdW": -3.3, "BEEF-vdW": -2.34}, {"member": "R–NH₂ → RNH₂*", "rev-vdW-DF2": -2.05, "r²SCAN+rVV10": -2.15, "optB88-vdW": -2.41, "BEEF-vdW": -1.47}, {"member": "R–OH → RO* + ½ H₂", "rev-vdW-DF2": -1.94, "r²SCAN+rVV10": -1.97, "optB88-vdW": -2.36, "BEEF-vdW": -1.5}, {"member": "R–PO(OH)₂ → RPO₃* + H₂", "note": "The molecules have pulled 1 Al a cell out of the face, so they may go on to etch it.", "rev-vdW-DF2": -3.5, "r²SCAN+rVV10": -3.58, "optB88-vdW": -4.18, "BEEF-vdW": -2.95}, {"member": "R–PO(OH)₂ → RPO₃H* + ½ H₂", "rev-vdW-DF2": -2.91, "r²SCAN+rVV10": -3.0, "optB88-vdW": -3.44, "BEEF-vdW": -2.36}, {"member": "R–SH → RS* + ½ H₂", "rev-vdW-DF2": -3.06, "r²SCAN+rVV10": -3.17, "optB88-vdW": -3.34, "BEEF-vdW": -2.5}, {"member": "R–SO₃H → RSO₃* + ½ H₂", "rev-vdW-DF2": -2.52, "r²SCAN+rVV10": -2.65, "optB88-vdW": -3.01, "BEEF-vdW": -2.1}], "agreement": {"margin": 0.1, "all methods": {"on_each_member's_sign": {"agree": 8, "disagree": 0}, "on_each_pair's_order": {"agree": 23, "disagree": 2, "too_close_to_tell": 3}}, "r²SCAN+rVV10 against rev-vdW-DF2": {"on_each_member's_sign": {"agree": 8, "disagree": 0}, "on_each_pair's_order": {"agree": 26, "disagree": 0, "too_close_to_tell": 2}, "mean_difference": -0.101, "mean_absolute_difference_as_percent_of_the_mean_size": 3.8, "mean_absolute_difference_in_changes_between_members_as_percent_of_their_mean_size": 9.6}, "optB88-vdW against rev-vdW-DF2": {"on_each_member's_sign": {"agree": 8, "disagree": 0}, "on_each_pair's_order": {"agree": 24, "disagree": 1, "too_close_to_tell": 3}, "mean_difference": -0.431, "mean_absolute_difference_as_percent_of_the_mean_size": 16.2, "mean_absolute_difference_in_changes_between_members_as_percent_of_their_mean_size": 25.8}, "BEEF-vdW against rev-vdW-DF2": {"on_each_member's_sign": {"agree": 8, "disagree": 0}, "on_each_pair's_order": {"agree": 25, "disagree": 0, "too_close_to_tell": 3}, "mean_difference": 0.53, "mean_absolute_difference_as_percent_of_the_mean_size": 19.9, "mean_absolute_difference_in_changes_between_members_as_percent_of_their_mean_size": 18.6}}}, {"quantity": "the change of work function, in eV", "methods_and_checks": ["Plane-wave PAW DFT in VASP 6.6.1, at 0 K with no vibrations. rev-vdW-DF2 relaxed the structures, and r²SCAN+rVV10, optB88-vdW and BEEF-vdW are single points on those. These calculations missed our marks against measured monolayers, as their changes of work function are off by 69 to 87%, mostly too negative, and their energies are unchecked. A second, harder search of 55 random layers found a packing over 0.1 eV lower for 3 of them, by up to 0.3 eV (16%). It moved their changes of work function, which depend strongly on the packing, by about 0.14 eV (12%) on average, and by up to 1.6 eV."], "members": [{"member": "R–COOH → RCOO* + ½ H₂", "rev-vdW-DF2": -1.08, "r²SCAN+rVV10": -1.1, "optB88-vdW": -1.04, "BEEF-vdW": -0.97}, {"member": "R–C≡CH → RCC* + ½ H₂", "rev-vdW-DF2": -1.06, "r²SCAN+rVV10": -1.1, "optB88-vdW": -1.03, "BEEF-vdW": -0.97}, {"member": "R–NH₂ → RNH₂*", "rev-vdW-DF2": -2.32, "r²SCAN+rVV10": -2.38, "optB88-vdW": -2.31, "BEEF-vdW": -2.27}, {"member": "R–OH → RO* + ½ H₂", "rev-vdW-DF2": -1.65, "r²SCAN+rVV10": -1.69, "optB88-vdW": -1.64, "BEEF-vdW": -1.58}, {"member": "R–PO(OH)₂ → RPO₃* + H₂", "note": "The molecules have pulled 1 Al a cell out of the face, so they may go on to etch it.", "rev-vdW-DF2": -1.18, "r²SCAN+rVV10": -1.21, "optB88-vdW": -1.16, "BEEF-vdW": -1.1}, {"member": "R–PO(OH)₂ → RPO₃H* + ½ H₂", "rev-vdW-DF2": -1.4, "r²SCAN+rVV10": -1.41, "optB88-vdW": -1.37, "BEEF-vdW": -1.29}, {"member": "R–SH → RS* + ½ H₂", "rev-vdW-DF2": -1.04, "r²SCAN+rVV10": -1.06, "optB88-vdW": -1.01, "BEEF-vdW": -0.95}, {"member": "R–SO₃H → RSO₃* + ½ H₂", "rev-vdW-DF2": -0.87, "r²SCAN+rVV10": -0.85, "optB88-vdW": -0.83, "BEEF-vdW": -0.73}], "agreement": {"margin": 0.3, "all methods": {"on_each_member's_sign": {"agree": 8, "disagree": 0}, "on_each_pair's_order": {"agree": 17, "disagree": 0, "too_close_to_tell": 11}}, "r²SCAN+rVV10 against rev-vdW-DF2": {"on_each_member's_sign": {"agree": 8, "disagree": 0}, "on_each_pair's_order": {"agree": 17, "disagree": 0, "too_close_to_tell": 11}, "mean_difference": -0.025, "mean_absolute_difference_as_percent_of_the_mean_size": 2.3, "mean_absolute_difference_in_changes_between_members_as_percent_of_their_mean_size": 5.4}, "optB88-vdW against rev-vdW-DF2": {"on_each_member's_sign": {"agree": 8, "disagree": 0}, "on_each_pair's_order": {"agree": 17, "disagree": 0, "too_close_to_tell": 11}, "mean_difference": 0.0262, "mean_absolute_difference_as_percent_of_the_mean_size": 2.0, "mean_absolute_difference_in_changes_between_members_as_percent_of_their_mean_size": 2.7}, "BEEF-vdW against rev-vdW-DF2": {"on_each_member's_sign": {"agree": 8, "disagree": 0}, "on_each_pair's_order": {"agree": 17, "disagree": 0, "too_close_to_tell": 11}, "mean_difference": 0.0925, "mean_absolute_difference_as_percent_of_the_mean_size": 7.0, "mean_absolute_difference_in_changes_between_members_as_percent_of_their_mean_size": 6.4}}}]}